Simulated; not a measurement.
{"film": "amorphous In–Ga–Zn oxide (In:Ga:Zn = 1:4:1)", "defect": "an oxygen vacancy", "series": "Oxygen vacancies in amorphous In–Ga–Zn oxide (In:Ga:Zn = 1:4:1), from site to site", "method": "Plane-wave PAW DFT in our DFT code, at the one k-point (¼, ¼, ¼) and at the film's own fixed lattice. r²SCAN found the structures, with the middle of a smooth cutoff at 330 eV in the searches and then at 540 eV. HSE06, DD-PBE0 and HISS are single points at those structures, at 510 eV. DD-PBE0 has 1/ε∞ = 0.294 of exact exchange, by the film's calculated ε∞, and HISS is a double range-separated hybrid. An even number of electrons was relaxed without spin, and then tested for a lower magnetic state in r²SCAN, but in the hybrids only at saddles with a narrow gap. \"HSE06, relaxed\" is no single point, but has each structure converged again in HSE06. At each charge DFT relaxed starting structures about the site, and for a full shell that stayed there a learned potential proposed more. The lowest form at the site was taken, which needn't be the lowest in the cell. Where hops were searched, it then settled, step by step, into any lower minimum that it reaches with its electrons kept, either over less than 0.2 eV or, if that minimum is no hop away, by a way no higher than its lowest hop. Values are for the settled form unless they say otherwise. A vacancy lies at that O site of the perfect film which is left over when all O are matched to those by the least movement, so it can move while trapped electrons stay on some of the same metals. An ionised one often settles at another site, and its main level then includes that move. Annealing, which wasn't done, would let an ionised one find lower sites and the glass close up further about it, and so raise its levels. A hop moves an O or H by over 1.5 Å to another site, or changes what an H is bonded to. It keeps any trapped electrons at every minimum and saddle on its way, and in r²SCAN has a barrier back of at least 0.15 eV. Its barrier is r²SCAN's highest saddle over the start, with no zero-point energy or correction for images. Where it has several, those within 0.1 eV of that one were tested too, and some lower ones, as where its prefactor is large. Its rate adds the waiting time over any of them that lengthens the wait by a quarter or more in some method. An untested one may still be the slowest. A rate is along that one way, and counts no time in any minimum but the start. A hop's end may fall further. A single hop may be undone, so these aren't the activation energies of diffusion. Climbing-image nudged elastic bands (NEBs) ran towards the likeliest neighbouring minima. A saddle was sought at each hump, and any that converged was relaxed down both sides, until saddles, or NEBs with no hump, joined the two ends, or a few rounds had run. The lowest hops found are given, with each sort of end in turn. Rates are from harmonic transition-state theory with quantum modes and no thermal expansion, times Skodje and Truhlar's tunnelling factor for a parabolic barrier. A prefactor is one saddle's rate divided by exp(−barrier/kT), so it includes the zero-point energy, which the barrier leaves out. Every method's rate has r²SCAN's prefactor, in which any other mode within 15 cm⁻¹ of zero counts as 15. The modes are the whole cell's, at the lower cutoff. Structures and charges are r²SCAN's. In, Ga and Zn count as bonded to O within 2.65, 2.35 and 2.5 Å, and to H within 2.45, 2.2 and 2.25. A bond to O is broken or made if it passes that by 0.15 Å on both sides. Coordinates are in Å from the O, the vacant site, the H or the middle of two H.", "film's_making": "The film is modelled by 8 cubic, periodic and stoichiometric cells of 174 atoms, with no surface and no hydrogen of their own. A learned potential cooled each from a melt, at 10 K/ps from 1,900 to 700 K, at no pressure. r²SCAN relaxed the cells to zero pressure, though a cube keeps a shear stress of about 1 GPa, and aged them: it put a vacancy (neutral, and +2) or a proton at each O, or a hydride beside each metal atom, relaxed, undid that and relaxed again, and kept any form that was over 0.04 eV lower with no O–O or metal–metal bond. A wider search can still find lower ones. A sputtered or ALD film isn't made so, and its structure may differ.", "known_errors": "At 34 sites r²SCAN's search was repeated with twice the effort and another seed. Of their 50 lowest barriers, 37 stayed within 0.05 eV. The rest moved by a median of 24%, and three several-fold, mostly as the defect began in another form. At the full cutoff and with opposite finite differences, 12 hops' r²SCAN prefactors moved by 0.08 of a decade (root mean square; 20%), but the harmonic approximation itself wasn't tested. Converged again in cells eight times as large, in r²SCAN at the lower cutoff, 61 barriers moved by 0.10 eV (root mean square; 12% of their mean), and most where the defect rearranges the film widely. Nine more had saddles whose filled level lay over r²SCAN's conduction edge or within 0.3 eV of it, and at least four of those ionised. Even with their electrons kept at the defect, the nine fell by 25% on average (17% in HSE06 at those structures), and two by over 75%. At the same structures, 31 r²SCAN barriers differed in VASP by 0.05 eV (root mean square; 6%). Against the RPA at the same structures, 36 barriers of defects with H were on average 12% lower in r²SCAN, and 7 to 8% in HSE06 and DD-PBE0, while HISS's scattered by 12%. For 24 of bare vacancies, the root mean square difference was 5% in HSE06 and DD-PBE0, 10% in r²SCAN and 14% in HISS. ", "lab_check": "We found no measured barrier or rate that is known to be this defect's, so these values are unchecked. Models of films' anneals and transistors' drift that were built on like calculations have missed their tests against measurements.", "cell": {"atoms": "In12 Ga48 Zn12 O102", "side_Å": 12.89, "film's_density_g/cm³": 5.53}, "site": "cell 7, site 89 (Ga2), an O that was chosen at random, apart from its cell's others", "charges": [{"charge": "+2", "start": {"vacant_O_site_in_the_perfect_film,_which_isn't_the_chosen_one": {"its_metals_(and_how_many_O_each_has)": "Ga at 1.89 Å (4 O), Ga at 1.92 Å (5 O), Zn at 2.07 Å (4 O), Zn at 2.10 Å (5 O)", "Bader_charge_e": -1.3, "electron's_potential_energy_over_the_mean_at_O_eV": -0.08}}, "search": "30 relaxations at neighbouring places, 82 NEBs and 75 saddles", "hops": [{"hop": "the vacancy moves", "saddles_on_the_way": 3, "at_the_highest": "a rearrangement on the way", "film's_change": {"furthest_move": "O by 1.52 Å", "move_over_0.5_Å": "5 O, 3 Ga and 2 Zn", "bonds_broken": "1 In–O, 4 Ga–O and 3 Zn–O", "bonds_made": "2 Ga–O and 2 Zn–O"}, "saddle": {"its_unstable_mode_moves_most": "O", "moving_O's_metals": "Ga at 1.84 Å (4 O), Ga at 1.87 Å (6 O), Zn at 2.39 Å (4 O)", "atoms_within_3.5_Å_of_the_moving_O_xyz": "O 0.00 0.00 0.00; Ga -0.68 1.13 1.28; Ga -0.11 -1.13 -1.48; Zn 0.18 -1.92 1.41; O 1.61 -0.58 1.97; O -1.93 0.02 -1.98; O -0.31 -2.81 -0.28; O -1.76 2.29 0.16; Zn 1.22 1.63 -2.14; O 0.50 0.09 -2.94; O -1.41 0.23 2.70; Ga -2.78 1.05 -0.77; O 0.53 2.33 1.96; O 1.60 -1.99 -1.79; Ga 3.07 0.04 1.02", "imaginary_wavenumber_cm⁻¹": 123}, "end": {"metals_about_the_emptied_site": "Ga3Zn"}, "end_over_the_start_eV": {"r²SCAN": 0.32, "HSE06": 0.31, "DD-PBE0": 0.33, "HISS": 0.36, "HSE06, relaxed": 0.3}, "barrier_eV": {"r²SCAN": 0.71, "HSE06": 0.64, "DD-PBE0": 0.63, "HISS": 0.59, "HSE06, relaxed": 0.64}, "barrier's_range_across_methods": {"eV": 0.12, "percent_of_their_mean": 18}, "zero-point_change_eV": -0.01, "rates": {"100 °C": {"prefactor_THz": 130.0, "log10_of_the_rate_per_second": {"r²SCAN": 4.5, "HSE06": 5.5, "DD-PBE0": 5.6, "HISS": 6.1, "HSE06, relaxed": 5.5}, "range_in_decades": 1.6}, "250 °C": {"prefactor_THz": 150.0, "log10_of_the_rate_per_second": {"r²SCAN": 7.3, "HSE06": 8.1, "DD-PBE0": 8.1, "HISS": 8.5, "HSE06, relaxed": 8.0}, "range_in_decades": 1.1}, "400 °C": {"prefactor_THz": 160.0, "log10_of_the_rate_per_second": {"r²SCAN": 8.9, "HSE06": 9.4, "DD-PBE0": 9.5, "HISS": 9.8, "HSE06, relaxed": 9.4}, "range_in_decades": 0.9}}}, {"hop": "the vacancy moves", "saddles_on_the_way": 4, "at_the_highest": "a rearrangement on the way", "film's_change": {"furthest_move": "O by 2.43 Å", "move_over_0.5_Å": "3 O, 3 Ga and 1 Zn", "bonds_broken": "5 Ga–O and 2 Zn–O", "bonds_made": "7 Ga–O and 1 Zn–O"}, "saddle": {"its_unstable_mode_moves_most": "Ga", "moving_O's_metals": "Ga at 1.85 Å (5 O), Zn at 1.89 Å (4 O), Zn at 1.98 Å (4 O)", "atoms_within_3.5_Å_of_the_moving_O_xyz": "O 0.00 0.00 0.00; Ga -0.76 -1.69 0.01; Zn 1.60 0.51 0.87; Zn -1.66 1.08 -0.01; Ga 0.47 -0.53 -2.45; O -2.26 -0.56 -1.05; O 0.10 -2.19 -1.67; O 2.69 -0.98 0.08; O 1.78 2.38 0.19; O 0.64 -2.87 0.72; O -1.28 2.90 0.10; O -2.25 -2.12 1.04; O 2.09 0.27 -2.64; O -3.16 0.60 1.16", "imaginary_wavenumber_cm⁻¹": 143}, "end": {"metals_about_the_emptied_site": "GaZn2"}, "end_over_the_start_eV": {"r²SCAN": 0.47, "HSE06": 0.46, "DD-PBE0": 0.47, "HISS": 0.56, "HSE06, relaxed": 0.46}, "barrier_eV": {"r²SCAN": 0.74, "HSE06": 0.76, "DD-PBE0": 0.79, "HISS": 0.91, "HSE06, relaxed": 0.77}, "barrier's_range_across_methods": {"eV": 0.17, "percent_of_their_mean": 22}, "zero-point_change_eV": -0.03, "other_saddles_that_slow_it": [{"over_r²SCAN's_highest_eV": {"r²SCAN": -0.03, "HSE06": 0.03, "DD-PBE0": 0.06, "HISS": 0.15}, "imaginary_wavenumber_cm⁻¹": 135, "zero-point_change_eV": -0.08, "prefactor_THz": {"100 °C": 110.0, "250 °C": 76.0, "400 °C": 66.0}}], "rates": {"100 °C": {"prefactor_THz": 20.0, "log10_of_the_rate_per_second": {"r²SCAN": 3.3, "HSE06": 2.9, "DD-PBE0": 2.3, "HISS": -0.4, "HSE06, relaxed": 2.8}, "range_in_decades": 3.7}, "250 °C": {"prefactor_THz": 18.0, "log10_of_the_rate_per_second": {"r²SCAN": 6.1, "HSE06": 5.8, "DD-PBE0": 5.4, "HISS": 3.6, "HSE06, relaxed": 5.7}, "range_in_decades": 2.5}, "400 °C": {"prefactor_THz": 18.0, "log10_of_the_rate_per_second": {"r²SCAN": 7.7, "HSE06": 7.4, "DD-PBE0": 7.1, "HISS": 5.7, "HSE06, relaxed": 7.3}, "range_in_decades": 1.9}}, "notes": ["Its rates count the other saddle given too, while the barrier and the prefactor beside them are those of r²SCAN's highest alone. A height over it is from single points at both saddles, as the search left them, with spin tested only at a narrow gap. Relaxed HSE06 takes HSE06's."]}, {"hop": "the vacancy moves", "saddles_on_the_way": 2, "at_the_highest": "a rearrangement on the way", "film's_change": {"furthest_move": "O by 2.28 Å", "move_over_0.5_Å": "2 O and 2 Ga", "bonds_broken": "2 In–O and 4 Ga–O", "bonds_made": "3 Ga–O"}, "saddle": {"its_unstable_mode_moves_most": "Ga", "moving_O's_metals": "Zn at 2.02 Å (4 O), Ga at 2.13 Å (5 O), In at 2.18 Å (5 O), Ga at 2.25 Å (4 O)", "atoms_within_3.5_Å_of_the_moving_O_xyz": "O 0.00 0.00 0.00; Zn -0.29 1.34 1.49; Ga 0.10 -2.12 -0.02; In 1.79 0.17 -1.23; Ga -1.16 0.16 -1.92; O 1.11 -1.76 -1.62; O 0.35 1.04 -2.47; O -2.07 -1.29 -1.18; Ga -2.63 -0.76 0.64; O -1.40 -2.18 1.16; O -1.66 0.16 2.30; O -0.24 3.11 0.64; Ga -0.92 -1.52 2.79; O 3.30 -0.42 0.28; O 1.42 -2.88 1.09; O 1.16 1.76 2.74", "imaginary_wavenumber_cm⁻¹": 113}, "end": {"metals_about_the_emptied_site": "In2GaZn"}, "end_over_the_start_eV": {"r²SCAN": 0.48, "HSE06": 0.38, "DD-PBE0": 0.35, "HISS": 0.29, "HSE06, relaxed": 0.38}, "barrier_eV": {"r²SCAN": 0.77, "HSE06": 0.78, "DD-PBE0": 0.81, "HISS": 0.94, "HSE06, relaxed": 0.78}, "barrier's_range_across_methods": {"eV": 0.17, "percent_of_their_mean": 21}, "zero-point_change_eV": -0.05, "rates": {"100 °C": {"prefactor_THz": 240.0, "log10_of_the_rate_per_second": {"r²SCAN": 4.0, "HSE06": 3.8, "DD-PBE0": 3.4, "HISS": 1.7, "HSE06, relaxed": 3.8}, "range_in_decades": 2.3}, "250 °C": {"prefactor_THz": 220.0, "log10_of_the_rate_per_second": {"r²SCAN": 6.9, "HSE06": 6.8, "DD-PBE0": 6.5, "HISS": 5.3, "HSE06, relaxed": 6.8}, "range_in_decades": 1.7}, "400 °C": {"prefactor_THz": 210.0, "log10_of_the_rate_per_second": {"r²SCAN": 8.6, "HSE06": 8.5, "DD-PBE0": 8.2, "HISS": 7.3, "HSE06, relaxed": 8.4}, "range_in_decades": 1.3}}}]}, {"charge": "0", "start": {"vacant_O_site_in_the_perfect_film": {"its_metals_(and_how_many_O_each_has)": "Ga at 1.85 Å (5 O), Ga at 1.88 Å (5 O)", "Bader_charge_e": -1.32, "electron's_potential_energy_over_the_mean_at_O_eV": 0.58}, "trapped_electrons": {"of_the_highest_filled_level": "Ga with 4 O has 21% (and gains 0.60 e), Ga with 4 O has 20% (and gains 0.61 e)", "closest_of_those_metals": "Ga–Ga at 2.54 Å, against 3.00 in the perfect film"}}, "search": "16 relaxations at neighbouring places, 20 NEBs and 20 saddles", "ionising": "It can give electrons to the conduction band. In r²SCAN the lowest such way found has its top 0.99 eV over the start. That is only an upper bound, and has no rate, since the band lies well over its true edge at this k-point. That way is lower than any hop that was found at this charge, so in r²SCAN it would probably ionise first.", "hops": [{"hop": "the vacancy moves", "saddles_on_the_way": 2, "at_the_highest": "a rearrangement on the way", "film's_change": {"furthest_move": "O by 2.88 Å", "move_over_0.5_Å": "1 O and 1 Ga", "bonds_broken": "1 In–O, 2 Ga–O and 1 Zn–O", "bonds_made": "3 Ga–O"}, "saddle": {"its_unstable_mode_moves_most": "O", "moving_O's_metals": "Ga at 1.85 Å (4 O), Ga at 1.96 Å (5 O), In at 2.28 Å (5 O)", "atoms_within_3.5_Å_of_the_moving_O_xyz": "O 0.00 0.00 0.00; Ga 0.51 0.15 -1.77; Ga -1.56 0.15 1.18; In 1.07 1.83 0.84; O -0.13 0.88 2.39; O 2.31 -1.19 -0.96; Ga 2.34 -1.34 0.84; O -2.29 1.77 0.49; O -0.05 -1.38 -2.68; O 2.47 0.28 1.76; O -0.92 1.25 -2.63; Ga -0.74 -2.67 1.40; O 1.08 -2.19 1.96; Zn -0.14 -3.00 -1.62; O 1.87 0.72 -2.85; O -3.37 -0.66 0.59", "imaginary_wavenumber_cm⁻¹": 223}, "end": {"trapped_electrons": {"of_the_highest_filled_level": "In with 4 O has 25% (and gains 0.80 e), Zn with 3 O has 17% (and gains 0.31 e)", "closest_of_those_metals": "In–Zn at 2.70 Å, against 3.57 in the perfect film"}, "metals_about_the_emptied_site": "InGaZn"}, "end_over_the_start_eV": {"r²SCAN": -0.43, "HSE06": -0.4, "DD-PBE0": -0.36, "HISS": -0.26, "HSE06, relaxed": -0.4}, "barrier_eV": {"r²SCAN": 1.05, "HSE06": 1.27, "DD-PBE0": 1.38, "HISS": 1.57, "HSE06, relaxed": 1.25}, "barrier's_range_across_methods": {"eV": 0.52, "percent_of_their_mean": 40}, "zero-point_change_eV": -0.07, "rates": {"100 °C": {"prefactor_THz": 460.0, "log10_of_the_rate_per_second": {"HSE06": -2.5, "DD-PBE0": -4.0, "HISS": -6.6, "HSE06, relaxed": -2.2}, "range_in_decades": 4.4}, "250 °C": {"prefactor_THz": 370.0, "log10_of_the_rate_per_second": {"HSE06": 2.3, "DD-PBE0": 1.3, "HISS": -0.6, "HSE06, relaxed": 2.5}, "range_in_decades": 3.1}, "400 °C": {"prefactor_THz": 340.0, "log10_of_the_rate_per_second": {"HSE06": 5.0, "DD-PBE0": 4.2, "HISS": 2.8, "HSE06, relaxed": 5.2}, "range_in_decades": 2.4}}, "notes": ["At the saddle, in r²SCAN, the highest filled level lies over the conduction edge or within 0.3 eV of it, so in a larger cell the band may take its electrons.", "At the saddle, in r²SCAN, HSE06, DD-PBE0, HISS and relaxed HSE06, two electrons are unpaired, though the structure was found without spin."]}]}], "note_on_the_runs": "A run of rough relaxations has up to four, with the time of all and the steps of the longest.", "run_times": ["rough r²SCAN relaxations of a search, in our DFT code, 8 runs (173 atoms): 213 to 320 s each on 8 vCPUs (AMD EPYC).", "rough r²SCAN bands, with their saddles and descents, in our DFT code, 94 runs (173 atoms): 79 to 2,655 s each on 8 vCPUs (AMD EPYC, Intel Xeon).", "rough r²SCAN relaxations of a search, in our DFT code, 7 runs (173 atoms): 185 to 1,589 s each on 4 vCPUs (AMD EPYC, Intel Xeon).", "rough r²SCAN bands, with their saddles and descents, in our DFT code, 8 runs (173 atoms): 266 to 1,887 s each on 4 vCPUs (AMD EPYC).", "r²SCAN saddle search and single point, in our DFT code, 4 runs (173 atoms): 216 to 893 s each on 8 vCPUs (AMD EPYC, Intel Xeon).", "single points in HSE06, DD-PBE0, HISS, with the search for lower states, in our DFT code, 6 runs (173 atoms): 1,302 to 2,283 s each on 16 vCPUs (Intel Xeon).", "HSE06 saddle search and single point, in our DFT code (173 atoms): 1,200 s on 16 vCPUs (Intel Xeon).", "r²SCAN relaxation and single point, in our DFT code, 5 runs (173 atoms): 183 to 739 s each on 8 vCPUs (AMD EPYC, Intel Xeon).", "HSE06 relaxation and single point, in our DFT code, 3 runs (173 atoms): 416 to 1,622 s each on 16 vCPUs (AMD EPYC, Intel Xeon).", "the whole cell's rough r²SCAN force constants, by finite differences, in our DFT code, 9 runs (173 atoms): 180 to 235 s each on one H100.", "HSE06 saddle search and single point, in our DFT code, 3 runs (173 atoms): 29 to 92 s each on one H100.", "HSE06 relaxation and single point, in our DFT code (173 atoms): 21 s on one H100.", "single points in HSE06, DD-PBE0, HISS, with the search for lower states, in our DFT code, 2 runs (173 atoms): 40 to 202 s each on one H100.", "single points in r²SCAN, HSE06, DD-PBE0, HISS, with the search for lower states, in our DFT code, 5 runs (173 atoms): 42 to 63 s each on one H100."]}